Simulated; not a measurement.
{"material": "Cmcm NiB(010) on Pm-3m BaZrO₃(100)", "family": "metals on semiconductors and insulators", "design": {"substrate": "BaZrO3", "film": "NiB", "fit": 1}, "method": "One abrupt interface between two stoichiometric slabs in vacuum, at 0 K, with the film strained to the substrate. Indices are on the axes of each space group's standard setting. Each crystal was relaxed beforehand in r²SCAN+rVV10 in VASP. The learned potential PET-MAD ranked its faces and endings, and with D3 chose the arrangement, and but for magnetic metals and some other magnets set the film's thinning and inner displacements and each slab's far face, which DFT holds as they are. r²SCAN+rVV10 in our DFT code (PAW, 480 eV, dipole correction) relaxed up to 6 Å on each side of the interface, and the same atoms of each slab alone, for up to three pairs of endings. The values are those of the pair with the highest work of separation less the cost of its two cuts, which is the potential's less what the bare slabs gain in DFT. Band edges are those of the unstrained bulk crystals in HSE06, plus any spin–orbit shift from r²SCAN in VASP, lined up by the atoms' potentials in each slab's middle, and followed to the interface along any field there.", "check_against_measurements": {"summary": "The barriers were compared with published measurements on 249 pairs, whatever face was measured and with a pair's two barriers related by its measured gap, and were 0.45 eV off for electrons and 0.53 for holes (root mean square), with the largest misses on wide gaps. Their differences between two substrates under one metal beat predicting none, though for electrons only narrowly without the gaps of over 5 eV, but those between two metals on one substrate didn't: they were 0.44 eV off against 0.38, though 70% of those measured at 0.2 eV or more had the right sign. The works were compared with those of 62 pairs, mostly from liquid drops on ceramics or glass and then raised by 28% (the median by which the solid metals' calculated surface energies exceed their liquids' measured surface tensions), and were 0.76 J/m² too high on average, most of all on nitrides, SiC and diamond, and their differences were worse than predicting none (1.04 against 0.54 J/m²). The dipole is unchecked. Where two metals' barriers were calculated to differ by 0.65 eV or more, the measured difference was typically a third of that, so a ranking of metals is the calculation's, and may not hold in real contacts. The 25 electron barriers that were calculated at 0.6 eV or less, with 1.5 eV or more for holes, were 0.5 eV too low on average. About a fifth of the library was added after this comparison: most of its magnets, ordered alloys and semimetals, every crystal of over 24 atoms, and those with Pr, Nd or a noble gas. Eleven electron barriers with those metals, seven of them Cr's, were then 0.77 eV off, or 0.43 without Cr on BN, which was 2.2 eV too low. Three more were stopped unfinished.", "properties": {"electron barrier": {"bar": "missed, with an error in a change of substrate of 0.63 eV, against a bar of 0.40 and 1.31 for predicting no change", "least_change_taken_as_resolved": "0.65 eV"}, "hole barrier": {"bar": "missed, with an error in a change of substrate of 0.80 eV, against a bar of 0.40 and 1.71 for predicting no change", "least_change_taken_as_resolved": "0.8 eV"}}, "failed": {"a barrier's change between two metals on one substrate": "an error of 0.44 eV, against a bar of 0.40 and 0.38 for predicting no change", "work of separation": "an error in a change of 1.04 J/m², against a bar of 0.45 and 0.54 for predicting no change"}}, "known_limit": "Against measurements of liquid metals on crystals with a gap, this method's works of separation did worse than predicting no change. They are those of ideal, clean faces, and can be many times the measured ones, above all on diamond, SiC and nitrides.", "warnings": ["Nothing tests how far the two crystals would react in time, or whether this interface could be grown. Other faces, endings or oxygen contents can give very different values."], "substrate": {"formula": "BaZrO3", "space_group": "Pm-3m", "lattice_lengths_A": [4.195, 4.195, 4.195], "face": "(100)", "cells_in_the_ending": 1, "outer_planes_before_relaxing": "ZrO₂, BaO at 2.1 Å", "on_the_relaxed_bare_face": "each element's outermost atom lies at a depth of 0.0 Å for O, 0.0 Å for Zr and 1.9 Å for Ba", "hse06_gap_eV": 4.68, "r2scan_rvv10_gap_without_spin_orbit_coupling_eV": 3.74, "spin_orbit_coupling_included": true, "bare_ionisation_energy_eV": 6.45, "bare_electron_affinity_eV": 1.77}, "film": {"formula": "NiB", "space_group": "Cmcm", "lattice_lengths_A": [2.908, 7.304, 2.959], "face": "(010)", "cells_in_the_ending": 1, "outer_planes_before_relaxing": "Ni, B at 0.6 Å, B at 1.6 Å, Ni at 2.1 Å", "on_the_relaxed_bare_face": "each element's outermost atom lies at a depth of 0.0 Å for Ni and 0.4 Å for B", "note": "The lattice lengths are the unstrained crystal's, and the bare levels the strained film's.", "bare_work_function_eV": 5.15}, "fit": "2 cells of NiB(010) on 1 of BaZrO₃(100), with [101] along [010], in 17.6 Å² and 49 atoms; the film is strained by +2.0% and +0.2% in the plane and −0.7% along its normal", "values": {"electron_barrier_eV": 1.3, "hole_barrier_eV": 3.38, "work_of_separation_J_per_m2": 1.87, "shortest_distance_across_A": 2.04, "interface_dipole_eV": 2.08}, "standard_errors": {}, "definitions": {"electron_barrier_eV": "The substrate's conduction edge less the Fermi level.", "hole_barrier_eV": "The Fermi level less the substrate's valence edge.", "work_of_separation_J_per_m2": "The energy to part the interface into two relaxed slabs, with the film still strained.", "shortest_distance_across_A": "The shortest distance between an atom of the substrate and one of the film.", "interface_dipole_eV": "How far joining raises the film's levels against the substrate's, from where a common vacuum level puts them."}, "search": ["the learned potential PET-MAD, with D3's dispersion, relaxed 32 placings of 2 pairs of endings, and has a work of separation of 2.10 J/m² for this one", "BaZrO₃ ends, before relaxing and in one cell of its face, in ZrO₂, BaO at 2.1 Å", "NiB ends, before relaxing and in one cell of its face, in Ni, B at 0.6 Å, B at 1.6 Å, Ni at 2.1 Å"], "other_endings": ["in the same DFT with BaZrO₃ ending in BaO, ZrO₂ at 2.1 Å, which ranks 0.94 J/m² behind: electron barrier 1.84 eV, hole barrier 2.84 eV, dipole +3.12 eV and work of separation 0.94 J/m², with a bare ionisation energy of 4.87 eV for BaZrO₃ and Ni–O nearest across (its joined cell's furthest atom, of Ni, moved 0.29 Å)"], "bonding": "shortest distance across 2.04 Å (Ni–O, the film's atom first); contacts within 1.17 times their covalent radii and 0.7 Å of both atoms' shortest: Ni–O 11.4 per nm² at 2.04 Å, B–Zr 5.7 per nm² at 2.58 Å", "structure": {"cell_A": [[4.195, 0.0, 0.0], [0.0, 4.195, 0.0], [0.0, 0.0, 43.2]], "symbols": "Ba O Zr O O Ba O Zr O O Ba O Zr O O Ba O Zr O O Ba O Zr O O Ni B B Ni Ni B B Ni Ni B B Ni Ni B B Ni Ni B B Ni Ni B B Ni", "substrate_atoms": 25, "positions_from_the_learned_potential_A": [[0.01, 0.0, 6.73], [2.09, 2.09, 6.58], [2.1, 2.1, 8.63], [4.19, 2.09, 8.65], [2.1, 4.19, 8.65], [0.0, 4.19, 10.8], [2.1, 2.1, 10.78], [2.1, 2.1, 12.87], [0.0, 2.1, 12.87], [2.1, 0.0, 12.87], [0.0, 0.0, 14.96], [2.1, 2.1, 14.96], [2.1, 2.1, 17.06], [0.0, 2.1, 17.06], [2.1, 0.0, 17.06], [0.0, 0.0, 19.16], [2.1, 2.1, 19.16], [2.1, 2.1, 21.24], [0.0, 2.09, 21.26], [2.1, 4.19, 21.26], [4.19, 0.0, 23.35], [2.1, 2.1, 23.35], [2.1, 2.1, 25.41], [4.19, 2.1, 25.37], [2.1, 0.0, 25.37], [3.15, 3.16, 36.62], [1.05, 3.15, 36.22], [0.0, 0.01, 35.2], [2.1, 0.0, 34.6], [0.0, 0.0, 33.12], [2.1, 0.0, 32.56], [1.05, 1.05, 31.58], [1.05, 3.15, 31.02], [3.14, 3.14, 29.53], [1.06, 3.14, 28.95], [0.0, 0.0, 28.04], [2.1, 0.0, 27.45], [1.05, 1.06, 36.62], [3.15, 1.06, 36.22], [2.1, 2.1, 35.2], [0.0, 2.1, 34.6], [2.1, 2.1, 33.12], [0.0, 2.1, 32.56], [3.15, 3.15, 31.58], [3.15, 1.05, 31.02], [1.06, 1.06, 29.53], [3.14, 1.06, 28.95], [2.1, 2.1, 27.97], [0.0, 2.1, 27.45]], "relaxed_positions_A": [[0.01, 0.0, 6.73], [2.09, 2.09, 6.58], [2.1, 2.1, 8.63], [4.19, 2.09, 8.65], [2.1, 4.19, 8.65], [0.0, 4.19, 10.8], [2.1, 2.1, 10.78], [2.1, 2.1, 12.87], [0.0, 2.1, 12.87], [2.1, 0.0, 12.87], [0.0, 0.0, 14.96], [2.1, 2.1, 14.96], [2.1, 2.1, 17.06], [0.0, 2.1, 17.06], [2.1, 0.0, 17.06], [0.0, 0.0, 19.16], [2.1, 2.1, 19.16], [2.1, 2.1, 21.25], [0.0, 2.1, 21.25], [2.1, 4.2, 21.25], [4.19, 0.0, 23.38], [2.1, 2.1, 23.35], [2.1, 2.1, 25.41], [4.2, 2.1, 25.37], [2.1, 0.0, 25.37], [3.15, 3.15, 36.63], [1.05, 3.15, 36.23], [0.0, 0.0, 35.22], [2.1, 0.0, 34.61], [-0.0, 0.0, 33.13], [2.1, 0.0, 32.58], [1.05, 1.05, 31.59], [1.04, 3.15, 31.02], [3.14, 3.14, 29.54], [1.05, 3.15, 28.94], [0.0, 0.0, 28.02], [2.1, 0.0, 27.41], [1.05, 1.06, 36.63], [3.15, 1.05, 36.23], [2.1, 2.1, 35.22], [-0.0, 2.1, 34.61], [2.1, 2.1, 33.13], [0.0, 2.1, 32.58], [3.14, 3.15, 31.59], [3.15, 1.04, 31.02], [1.05, 1.05, 29.54], [3.15, 1.05, 28.94], [2.1, 2.1, 27.99], [0.0, 2.1, 27.41]], "largest_force_eV_per_A": 0.022}, "run_times": ["structure search with the learned potential PET-MAD and D3 (49 atoms): 117 s on 16 vCPUs (AMD EPYC).", "r²SCAN+rVV10 potentials and edges of a bulk crystal in our DFT code (5 atoms): 5 s on 16 vCPUs (AMD EPYC).", "HSE06 band edges of a bulk crystal in our DFT code (5 atoms): 5 s on 16 vCPUs (AMD EPYC).", "r²SCAN+rVV10 relaxation of a slab in our DFT code, 5 runs (24 to 49 atoms): 17 to 136 s each on 16 vCPUs (AMD EPYC, Intel Xeon).", "r²SCAN+rVV10 single point of a slab in our DFT code, 5 runs (24 to 49 atoms): 18 to 177 s each on 16 vCPUs (AMD EPYC, Intel Xeon)."]}